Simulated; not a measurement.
{"material": "Pa-3 CuS₂(100) on P4/nmm BaHBr(001)", "family": "metals on semiconductors and insulators", "design": {"substrate": "BaHBr", "film": "CuS2", "fit": 1}, "method": "One abrupt interface between two stoichiometric slabs in vacuum, at 0 K, with the film strained to the substrate. Indices are on the axes of each space group's standard setting. Each crystal was relaxed beforehand in r²SCAN+rVV10 in VASP. The learned potential PET-MAD ranked its faces and endings, and with D3 chose the arrangement, and but for magnetic metals and some other magnets set the film's thinning and inner displacements and each slab's far face, which DFT holds as they are. r²SCAN+rVV10 in our DFT code (PAW, 480 eV, dipole correction) relaxed up to 6 Å on each side of the interface, and the same atoms of each slab alone, for up to three pairs of endings. The values are those of the pair with the highest work of separation less the cost of its two cuts, which is the potential's less what the bare slabs gain in DFT. Band edges are those of the unstrained bulk crystals in HSE06, plus any spin–orbit shift from r²SCAN in VASP, lined up by the atoms' potentials in each slab's middle, and followed to the interface along any field there.", "check_against_measurements": {"summary": "The barriers were compared with published measurements on 249 pairs, whatever face was measured and with a pair's two barriers related by its measured gap, and were 0.45 eV off for electrons and 0.53 for holes (root mean square), with the largest misses on wide gaps. Their differences between two substrates under one metal beat predicting none, though for electrons only narrowly without the gaps of over 5 eV, but those between two metals on one substrate didn't: they were 0.44 eV off against 0.38, though 70% of those measured at 0.2 eV or more had the right sign. The works were compared with those of 62 pairs, mostly from liquid drops on ceramics or glass and then raised by 28% (the median by which the solid metals' calculated surface energies exceed their liquids' measured surface tensions), and were 0.76 J/m² too high on average, most of all on nitrides, SiC and diamond, and their differences were worse than predicting none (1.04 against 0.54 J/m²). The dipole is unchecked. Where two metals' barriers were calculated to differ by 0.65 eV or more, the measured difference was typically a third of that, so a ranking of metals is the calculation's, and may not hold in real contacts. The 25 electron barriers that were calculated at 0.6 eV or less, with 1.5 eV or more for holes, were 0.5 eV too low on average. About a fifth of the library was added after this comparison: most of its magnets, ordered alloys and semimetals, every crystal of over 24 atoms, and those with Pr, Nd or a noble gas. Eleven electron barriers with those metals, seven of them Cr's, were then 0.77 eV off, or 0.43 without Cr on BN, which was 2.2 eV too low. Three more were stopped unfinished.", "properties": {"electron barrier": {"bar": "missed, with an error in a change of substrate of 0.63 eV, against a bar of 0.40 and 1.31 for predicting no change", "least_change_taken_as_resolved": "0.65 eV"}, "hole barrier": {"bar": "missed, with an error in a change of substrate of 0.80 eV, against a bar of 0.40 and 1.71 for predicting no change", "least_change_taken_as_resolved": "0.8 eV"}}, "failed": {"a barrier's change between two metals on one substrate": "an error of 0.44 eV, against a bar of 0.40 and 0.38 for predicting no change", "work of separation": "an error in a change of 1.04 J/m², against a bar of 0.45 and 0.54 for predicting no change"}}, "known_limit": "Against measurements of liquid metals on crystals with a gap, this method's works of separation did worse than predicting no change. They are those of ideal, clean faces, and can be many times the measured ones, above all on diamond, SiC and nitrides.", "warnings": ["Nothing tests how far the two crystals would react in time, or whether this interface could be grown. Other faces, endings or oxygen contents can give very different values."], "substrate": {"formula": "BaHBr", "space_group": "P4/nmm", "lattice_lengths_A": [4.518, 4.518, 7.338], "face": "(001)", "cells_in_the_ending": 1, "outer_planes_before_relaxing": "Br, Ba at 1.1 Å, H₂ at 2.5 Å", "on_the_relaxed_bare_face": "each element's outermost atom lies at a depth of 0.0 Å for Br, 1.2 Å for Ba and 2.6 Å for H", "hse06_gap_eV": 4.08, "r2scan_rvv10_gap_without_spin_orbit_coupling_eV": 3.44, "spin_orbit_coupling_included": true, "bare_ionisation_energy_eV": 6.38, "bare_electron_affinity_eV": 2.3}, "film": {"formula": "CuS2", "space_group": "Pa-3", "lattice_lengths_A": [5.761, 5.761, 5.761], "face": "(100)", "cells_in_the_ending": 1, "outer_planes_before_relaxing": "S₂, Cu₂ at 0.6 Å, S₂ at 1.2 Å, S₂ at 2.9 Å", "on_the_relaxed_bare_face": "each element's outermost atom lies at a depth of 0.0 Å for S and 0.8 Å for Cu", "note": "The lattice lengths are the unstrained crystal's, and the bare levels the strained film's.", "bare_work_function_eV": 5.28}, "fit": "5 cells of CuS₂(100) on 8 of BaHBr(001), with [02-1] along [110], in 163.3 Å² and 264 atoms; the film is strained by −0.8% and −0.8% in the plane and +1.5% along its normal", "values": {"electron_barrier_eV": 3.16, "hole_barrier_eV": 0.92, "work_of_separation_J_per_m2": 0.22, "shortest_distance_across_A": 3.22, "interface_dipole_eV": -0.18}, "standard_errors": {}, "definitions": {"electron_barrier_eV": "The substrate's conduction edge less the Fermi level.", "hole_barrier_eV": "The Fermi level less the substrate's valence edge.", "work_of_separation_J_per_m2": "The energy to part the interface into two relaxed slabs, with the film still strained.", "shortest_distance_across_A": "The shortest distance between an atom of the substrate and one of the film.", "interface_dipole_eV": "How far joining raises the film's levels against the substrate's, from where a common vacuum level puts them."}, "search": ["the learned potential PET-MAD, with D3's dispersion, relaxed 32 placings, and has a work of separation of 0.35 J/m² for this one", "BaHBr ends, before relaxing and in one cell of its face, in Br, Ba at 1.1 Å, H₂ at 2.5 Å", "CuS₂ ends, before relaxing and in one cell of its face, in S₂, Cu₂ at 0.6 Å, S₂ at 1.2 Å, S₂ at 2.9 Å"], "other_endings": [], "bonding": "shortest distance across 3.22 Å (S–Br, the film's atom first); contacts within 1.17 times their covalent radii and 0.7 Å of both atoms' shortest: none", "structure": {"cell_A": [[9.036, 9.036, 0.0], [-9.036, 9.036, 0.0], [0.0, 0.0, 46.08]], "symbols": "Br Ba H H Ba Br Br Ba H H Ba Br Br Ba H H Ba Br Br Ba H H Ba Br Br Ba H H Ba Br Br Ba H H Ba Br Br Ba H H Ba Br Br Ba H H Ba Br Br Ba H H Ba Br Br Ba H H Ba Br Br Ba H H Ba Br Br Ba H H Ba Br Br Ba H H Ba Br Br Ba H H Ba Br Br Ba H H Ba Br Br Ba H H Ba Br Br Ba H H Ba Br Br Ba H H Ba Br Br Ba H H Ba Br Br Ba H H Ba Br Br Ba H H Ba Br Br Ba H H Ba Br Br Ba H H Ba Br Br Ba H H Ba Br S S Cu Cu S S S S Cu Cu S S S S Cu Cu S S S S Cu Cu S S S S Cu Cu S S S S Cu Cu S S S S Cu Cu S S S S Cu Cu S S S S Cu Cu S S S S Cu Cu S S S S Cu Cu S S S S Cu Cu S S S S Cu Cu S S S S Cu Cu S S S S Cu Cu S S S S Cu Cu S S S S Cu Cu S S S S Cu Cu S S S S Cu Cu S S S S Cu Cu S S", "substrate_atoms": 144, "positions_from_the_learned_potential_A": [[-2.26, 4.52, 6.92], [-4.52, 6.78, 8.09], [4.52, 13.55, 9.5], [-2.26, 6.78, 9.5], [-2.26, 4.52, 10.92], [-4.52, 6.78, 12.0], [-2.26, 4.52, 14.29], [-4.52, 6.78, 15.39], [-4.52, 4.52, 16.82], [-2.26, 6.78, 16.82], [-2.26, 4.52, 18.25], [-4.52, 6.78, 19.34], [-2.26, 4.52, 21.63], [-4.52, 6.78, 22.82], [4.5, 13.52, 24.2], [-2.31, 6.77, 24.19], [-2.33, 4.49, 25.68], [-4.55, 6.77, 26.56], [-2.26, 9.04, 6.92], [-4.52, 11.3, 8.09], [-4.52, 9.04, 9.5], [-2.26, 11.29, 9.5], [-2.26, 9.04, 10.92], [-4.52, 11.29, 12.0], [-2.26, 9.04, 14.29], [-4.52, 11.29, 15.39], [-4.52, 9.04, 16.82], [-2.26, 11.29, 16.82], [-2.26, 9.04, 18.25], [-4.52, 11.29, 19.34], [-2.26, 9.04, 21.63], [-4.49, 11.29, 22.78], [-4.48, 9.05, 24.2], [-2.24, 11.29, 24.17], [-2.26, 9.07, 25.74], [-4.45, 11.42, 26.54], [-6.78, 9.04, 6.92], [0.0, 2.26, 8.09], [0.0, 18.07, 9.5], [2.25, 2.26, 9.5], [-6.78, 9.04, 10.92], [0.0, 2.26, 12.0], [-6.78, 9.04, 14.29], [0.0, 2.26, 15.39], [0.0, 0.0, 16.82], [2.26, 2.26, 16.82], [-6.78, 9.04, 18.25], [0.0, 2.26, 19.34], [-6.78, 9.04, 21.63], [-0.0, 2.27, 22.79], [-9.01, 9.06, 24.09], [-6.72, 11.28, 24.12], [-6.71, 9.07, 25.64], [0.03, 2.27, 26.25], [2.26, 4.52, 6.92], [0.0, 6.78, 8.09], [0.0, 4.52, 9.5], [2.25, 6.78, 9.5], [2.25, 4.52, 10.92], [0.0, 6.78, 12.0], [2.26, 4.52, 14.29], [0.0, 6.78, 15.39], [0.0, 4.52, 16.82], [2.26, 6.78, 16.82], [2.26, 4.52, 18.25], [0.0, 6.78, 19.34], [2.26, 4.52, 21.63], [-0.03, 6.78, 22.84], [-0.02, 4.5, 24.1], [2.24, 6.78, 24.13], [2.26, 4.49, 25.54], [-0.06, 6.67, 26.33], [2.26, 9.04, 6.92], [0.0, 11.3, 8.09], [0.0, 9.04, 9.5], [2.25, 11.29, 9.5], [2.25, 9.04, 10.92], [0.0, 11.29, 12.0], [2.26, 9.04, 14.29], [0.0, 11.29, 15.39], [0.0, 9.04, 16.82], [2.26, 11.29, 16.82], [2.26, 9.04, 18.25], [0.0, 11.29, 19.34], [2.26, 9.04, 21.63], [0.01, 11.29, 22.83], [-0.01, 9.05, 24.21], [2.28, 11.28, 24.21], [2.26, 9.02, 25.7], [0.03, 11.35, 26.55], [2.26, 13.56, 6.92], [0.0, 15.81, 8.09], [0.0, 13.55, 9.5], [2.25, 15.81, 9.5], [2.25, 13.56, 10.92], [0.0, 15.81, 12.0], [2.26, 13.55, 14.29], [0.0, 15.81, 15.39], [0.0, 13.55, 16.82], [-6.78, 6.78, 16.82], [2.26, 13.55, 18.25], [0.0, 15.81, 19.34], [2.26, 13.55, 21.63], [0.02, 15.82, 22.82], [0.04, 13.54, 24.16], [-6.74, 6.79, 24.17], [2.27, 13.54, 25.72], [-0.01, 15.91, 26.27], [-2.26, 13.56, 6.92], [4.52, 6.78, 8.09], [-4.52, 13.55, 9.5], [6.77, 6.78, 9.5], [-2.26, 13.56, 10.92], [4.52, 6.78, 12.0], [-2.26, 13.55, 14.29], [4.52, 6.78, 15.39], [4.52, 4.52, 16.82], [6.78, 6.78, 16.82], [-2.26, 13.55, 18.25], [4.52, 6.78, 19.34], [-2.26, 13.55, 21.63], [4.5, 6.78, 22.79], [-4.5, 13.53, 24.1], [6.77, 6.78, 24.09], [-2.24, 13.58, 25.58], [4.51, 6.73, 26.29], [6.78, 9.04, 6.92], [4.52, 11.3, 8.09], [4.52, 9.04, 9.5], [6.77, 11.29, 9.5], [6.77, 9.04, 10.92], [4.52, 11.29, 12.0], [6.78, 9.04, 14.29], [4.52, 11.29, 15.39], [4.52, 9.04, 16.82], [-2.26, 2.26, 16.82], [6.78, 9.04, 18.25], [4.52, 11.29, 19.34], [6.78, 9.04, 21.63], [4.49, 11.3, 22.78], [4.49, 9.06, 24.14], [6.72, 11.3, 24.13], [6.76, 9.06, 25.53], [4.54, 11.19, 26.64], [4.76, 10.79, 39.16], [1.52, 10.13, 39.16], [-3.78, 5.35, 38.37], [1.58, 12.38, 38.37], [3.96, 12.33, 38.09], [-1.84, 3.96, 38.09], [6.21, 10.31, 36.17], [2.98, 9.64, 36.17], [2.45, 15.18, 35.66], [4.27, 11.61, 35.66], [2.3, 12.86, 35.04], [-3.49, 4.52, 35.04], [4.64, 10.85, 33.31], [1.4, 10.16, 33.32], [-3.84, 5.29, 32.67], [1.54, 12.47, 32.67], [3.89, 12.36, 32.17], [-1.9, 3.98, 32.18], [6.27, 10.24, 30.35], [3.06, 9.67, 30.29], [2.52, 15.09, 30.01], [4.37, 11.68, 29.96], [2.43, 12.88, 29.16], [-3.31, 4.46, 29.18], [-7.89, 8.98, 39.16], [6.94, 8.32, 39.16], [1.64, 3.54, 38.37], [7.0, 10.57, 38.37], [0.34, 1.48, 38.09], [-5.45, 11.19, 38.09], [-6.44, 8.5, 36.17], [-0.63, 16.87, 36.17], [-1.17, 4.34, 35.66], [0.65, 0.77, 35.66], [-1.31, 2.02, 35.04], [1.93, 2.71, 35.04], [-8.0, 9.05, 33.32], [6.81, 8.33, 33.32], [1.56, 3.49, 32.67], [6.96, 10.66, 32.7], [0.28, 1.51, 32.18], [-5.54, 11.21, 32.16], [-6.4, 8.46, 30.27], [-0.57, 16.82, 30.34], [-1.13, 4.2, 29.98], [0.73, 0.83, 29.98], [-1.24, 1.91, 29.2], [2.04, 2.66, 29.16], [2.95, 5.37, 39.16], [-0.28, 4.71, 39.16], [3.45, 8.96, 38.37], [-0.23, 6.96, 38.37], [2.15, 6.9, 38.09], [5.39, 7.58, 38.09], [4.41, 4.89, 36.17], [1.17, 4.22, 36.17], [0.64, 9.76, 35.66], [2.46, 6.19, 35.66], [0.5, 7.44, 35.04], [3.74, 8.14, 35.04], [2.84, 5.42, 33.31], [-0.4, 4.72, 33.31], [3.36, 8.91, 32.68], [-0.27, 7.06, 32.71], [2.09, 6.93, 32.19], [5.3, 7.58, 32.18], [4.47, 4.85, 30.2], [1.22, 4.22, 30.21], [0.68, 9.73, 30.02], [2.58, 6.27, 29.98], [0.68, 7.51, 29.36], [3.82, 8.15, 29.14], [-0.66, 12.6, 39.16], [-3.9, 11.94, 39.16], [-0.17, 16.19, 38.37], [-3.85, 14.19, 38.37], [-1.47, 14.13, 38.09], [1.77, 14.81, 38.09], [0.79, 12.11, 36.17], [-2.44, 11.45, 36.17], [6.06, 7.96, 35.66], [-1.15, 13.42, 35.66], [-3.12, 14.67, 35.04], [0.13, 15.36, 35.04], [-0.79, 12.64, 33.31], [-4.03, 11.95, 33.29], [-0.26, 16.13, 32.73], [5.15, 5.23, 32.68], [-1.55, 14.14, 32.19], [1.7, 14.82, 32.21], [0.85, 12.1, 30.23], [-2.42, 11.4, 30.21], [6.07, 7.84, 29.98], [-1.1, 13.42, 29.99], [-2.95, 14.63, 29.16], [0.25, 15.24, 29.38], [-2.47, 7.18, 39.16], [-5.7, 6.52, 39.16], [-1.97, 10.77, 38.37], [-5.65, 8.77, 38.37], [-3.27, 8.71, 38.09], [-0.03, 9.38, 38.09], [-1.01, 6.69, 36.17], [-4.25, 6.03, 36.17], [-4.78, 11.57, 35.66], [-2.96, 8.0, 35.66], [-4.93, 9.25, 35.04], [-1.68, 9.94, 35.04], [-2.59, 7.24, 33.32], [-5.82, 6.53, 33.33], [-2.07, 10.71, 32.68], [-5.69, 8.86, 32.69], [-3.36, 8.74, 32.19], [-0.12, 9.42, 32.2], [-0.91, 6.7, 30.32], [-4.13, 6.02, 30.25], [-4.78, 11.49, 29.92], [-2.91, 8.04, 29.98], [-4.86, 9.23, 29.18], [-1.63, 9.81, 29.19]], "relaxed_positions_A": [[-2.26, 4.52, 6.92], [-4.52, 6.78, 8.09], [4.52, 13.55, 9.5], [-2.26, 6.78, 9.5], [-2.26, 4.52, 10.92], [-4.52, 6.78, 12.0], [-2.26, 4.52, 14.29], [-4.52, 6.78, 15.39], [-4.52, 4.52, 16.82], [-2.26, 6.78, 16.82], [-2.26, 4.52, 18.25], [-4.52, 6.78, 19.34], [-2.26, 4.52, 21.63], [-4.52, 6.77, 22.71], [4.5, 13.52, 24.14], [-2.31, 6.79, 24.13], [-2.31, 4.5, 25.52], [-4.55, 6.78, 26.65], [-2.26, 9.04, 6.92], [-4.52, 11.3, 8.09], [-4.52, 9.04, 9.5], [-2.26, 11.29, 9.5], [-2.26, 9.04, 10.92], [-4.52, 11.29, 12.0], [-2.26, 9.04, 14.29], [-4.52, 11.29, 15.39], [-4.52, 9.04, 16.82], [-2.26, 11.29, 16.82], [-2.26, 9.04, 18.25], [-4.52, 11.29, 19.34], [-2.26, 9.04, 21.63], [-4.49, 11.29, 22.68], [-4.48, 9.05, 24.13], [-2.24, 11.28, 24.12], [-2.26, 9.06, 25.57], [-4.45, 11.4, 26.64], [-6.78, 9.04, 6.92], [0.0, 2.26, 8.09], [0.0, 18.07, 9.5], [2.25, 2.26, 9.5], [-6.78, 9.04, 10.92], [0.0, 2.26, 12.0], [-6.78, 9.04, 14.29], [0.0, 2.26, 15.39], [0.0, 0.0, 16.82], [2.26, 2.26, 16.82], [-6.78, 9.04, 18.25], [0.0, 2.26, 19.34], [-6.78, 9.04, 21.63], [0.0, 2.26, 22.71], [-9.01, 9.06, 24.05], [-6.71, 11.28, 24.07], [-6.73, 9.05, 25.48], [0.04, 2.27, 26.33], [2.26, 4.52, 6.92], [0.0, 6.78, 8.09], [0.0, 4.52, 9.5], [2.25, 6.78, 9.5], [2.25, 4.52, 10.92], [0.0, 6.78, 12.0], [2.26, 4.52, 14.29], [0.0, 6.78, 15.39], [0.0, 4.52, 16.82], [2.26, 6.78, 16.82], [2.26, 4.52, 18.25], [0.0, 6.78, 19.34], [2.26, 4.52, 21.63], [-0.03, 6.78, 22.74], [-0.03, 4.51, 24.06], [2.24, 6.79, 24.07], [2.27, 4.5, 25.41], [-0.04, 6.69, 26.39], [2.26, 9.04, 6.92], [0.0, 11.3, 8.09], [0.0, 9.04, 9.5], [2.25, 11.29, 9.5], [2.25, 9.04, 10.92], [0.0, 11.29, 12.0], [2.26, 9.04, 14.29], [0.0, 11.29, 15.39], [0.0, 9.04, 16.82], [2.26, 11.29, 16.82], [2.26, 9.04, 18.25], [0.0, 11.29, 19.34], [2.26, 9.04, 21.63], [0.01, 11.29, 22.72], [-0.01, 9.06, 24.13], [2.29, 11.29, 24.14], [2.26, 9.03, 25.51], [0.04, 11.33, 26.63], [2.26, 13.56, 6.92], [0.0, 15.81, 8.09], [0.0, 13.55, 9.5], [2.25, 15.81, 9.5], [2.25, 13.56, 10.92], [0.0, 15.81, 12.0], [2.26, 13.55, 14.29], [0.0, 15.81, 15.39], [0.0, 13.55, 16.82], [-6.78, 6.78, 16.82], [2.26, 13.55, 18.25], [0.0, 15.81, 19.34], [2.26, 13.55, 21.63], [0.02, 15.81, 22.73], [0.03, 13.53, 24.11], [-6.74, 6.77, 24.11], [2.27, 13.53, 25.57], [-0.02, 15.89, 26.33], [-2.26, 13.56, 6.92], [4.52, 6.78, 8.09], [-4.52, 13.55, 9.5], [6.77, 6.78, 9.5], [-2.26, 13.56, 10.92], [4.52, 6.78, 12.0], [-2.26, 13.55, 14.29], [4.52, 6.78, 15.39], [4.52, 4.52, 16.82], [6.78, 6.78, 16.82], [-2.26, 13.55, 18.25], [4.52, 6.78, 19.34], [-2.26, 13.55, 21.63], [4.51, 6.78, 22.71], [-4.49, 13.52, 24.06], [6.76, 6.78, 24.05], [-2.25, 13.56, 25.48], [4.49, 6.74, 26.37], [6.78, 9.04, 6.92], [4.52, 11.3, 8.09], [4.52, 9.04, 9.5], [6.77, 11.29, 9.5], [6.77, 9.04, 10.92], [4.52, 11.29, 12.0], [6.78, 9.04, 14.29], [4.52, 11.29, 15.39], [4.52, 9.04, 16.82], [-2.26, 2.26, 16.82], [6.78, 9.04, 18.25], [4.52, 11.29, 19.34], [6.78, 9.04, 21.63], [4.5, 11.3, 22.67], [4.49, 9.07, 24.08], [6.72, 11.31, 24.08], [6.76, 9.06, 25.42], [4.55, 11.19, 26.75], [4.74, 10.79, 39.23], [1.51, 10.13, 39.24], [-3.79, 5.35, 38.44], [1.56, 12.38, 38.44], [3.94, 12.33, 38.16], [-1.86, 3.96, 38.16], [6.2, 10.31, 36.24], [2.96, 9.64, 36.24], [2.43, 15.19, 35.73], [4.25, 11.62, 35.73], [2.29, 12.86, 35.11], [-3.5, 4.52, 35.12], [4.62, 10.86, 33.41], [1.38, 10.17, 33.41], [-3.85, 5.28, 32.78], [1.55, 12.48, 32.77], [3.89, 12.35, 32.25], [-1.9, 3.98, 32.27], [6.28, 10.26, 30.44], [3.06, 9.65, 30.42], [2.52, 15.1, 30.08], [4.35, 11.64, 29.98], [2.43, 12.89, 29.27], [-3.34, 4.45, 29.29], [-7.91, 8.98, 39.23], [6.93, 8.33, 39.24], [1.63, 3.54, 38.44], [6.98, 10.58, 38.44], [0.33, 1.48, 38.16], [-5.47, 11.19, 38.16], [-6.45, 8.5, 36.24], [-0.65, 16.87, 36.24], [-1.18, 4.34, 35.73], [0.64, 0.77, 35.73], [-1.33, 2.02, 35.11], [1.92, 2.72, 35.12], [-8.02, 9.05, 33.42], [6.79, 8.34, 33.42], [1.56, 3.48, 32.79], [6.96, 10.66, 32.8], [0.27, 1.51, 32.28], [-5.54, 11.22, 32.25], [-6.38, 8.46, 30.4], [-0.57, 16.82, 30.44], [-1.13, 4.24, 30.04], [0.71, 0.81, 30.06], [-1.23, 1.95, 29.3], [2.03, 2.64, 29.29], [2.94, 5.37, 39.23], [-0.3, 4.71, 39.24], [3.43, 8.96, 38.44], [-0.25, 6.96, 38.44], [2.13, 6.91, 38.16], [5.37, 7.58, 38.16], [4.39, 4.89, 36.24], [1.16, 4.22, 36.24], [0.62, 9.77, 35.73], [2.45, 6.2, 35.73], [0.48, 7.44, 35.11], [3.73, 8.14, 35.12], [2.83, 5.42, 33.41], [-0.41, 4.73, 33.41], [3.36, 8.9, 32.79], [-0.27, 7.05, 32.81], [2.08, 6.92, 32.28], [5.3, 7.58, 32.27], [4.48, 4.86, 30.29], [1.23, 4.19, 30.36], [0.68, 9.74, 30.08], [2.57, 6.25, 30.05], [0.67, 7.51, 29.44], [3.81, 8.13, 29.27], [-0.68, 12.6, 39.23], [-3.91, 11.94, 39.24], [-0.18, 16.19, 38.44], [-3.86, 14.19, 38.44], [-1.48, 14.13, 38.16], [1.76, 14.81, 38.16], [0.78, 12.12, 36.24], [-2.46, 11.45, 36.24], [6.05, 7.96, 35.73], [-1.17, 13.42, 35.73], [-3.13, 14.67, 35.11], [0.11, 15.37, 35.12], [-0.8, 12.64, 33.41], [-4.04, 11.96, 33.39], [-0.26, 16.13, 32.83], [5.15, 5.24, 32.79], [-1.56, 14.14, 32.28], [1.7, 14.82, 32.3], [0.86, 12.1, 30.33], [-2.41, 11.39, 30.32], [6.07, 7.87, 30.06], [-1.1, 13.42, 30.06], [-2.95, 14.65, 29.28], [0.25, 15.24, 29.47], [-2.49, 7.18, 39.23], [-5.72, 6.52, 39.24], [-1.99, 10.77, 38.44], [-5.67, 8.77, 38.44], [-3.29, 8.71, 38.16], [-0.05, 9.39, 38.16], [-1.03, 6.69, 36.24], [-4.26, 6.03, 36.24], [-4.8, 11.57, 35.73], [-2.98, 8.0, 35.73], [-4.94, 9.25, 35.11], [-1.7, 9.94, 35.12], [-2.61, 7.23, 33.41], [-5.84, 6.54, 33.43], [-2.07, 10.7, 32.79], [-5.69, 8.86, 32.79], [-3.36, 8.73, 32.27], [-0.12, 9.42, 32.28], [-0.92, 6.69, 30.39], [-4.14, 6.0, 30.37], [-4.76, 11.51, 29.96], [-2.92, 8.01, 30.04], [-4.86, 9.23, 29.3], [-1.63, 9.8, 29.3]], "largest_force_eV_per_A": 0.031}, "run_times": ["structure search with the learned potential PET-MAD and D3 (264 atoms): 528 s on 16 vCPUs (AMD EPYC).", "r²SCAN+rVV10 potentials and edges of a bulk crystal in our DFT code (6 atoms): 4 s on 16 vCPUs (AMD EPYC).", "HSE06 band edges of a bulk crystal in our DFT code (6 atoms): 5 s on 16 vCPUs (AMD EPYC).", "r²SCAN+rVV10 relaxation of a slab in our DFT code, 3 runs (120 to 264 atoms): 100 to 1,373 s each on 16 vCPUs (Intel Xeon).", "r²SCAN+rVV10 single point of a slab in our DFT code (264 atoms): 633 s on 60 vCPUs (Intel Xeon).", "r²SCAN+rVV10 single point of a slab in our DFT code, 2 runs (120 to 144 atoms): 111 to 277 s each on 16 vCPUs (Intel Xeon)."]}